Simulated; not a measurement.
{"material": "amorphous Ge₃₀S₅₈.₈Te₁₁.₂", "family": "chalcogenide glasses", "design": {"Ge": 30, "As": 0, "Sb": 0, "Si": 0, "Ga": 0, "chalcogens": {"S": 84, "Te": 16}}, "nominal_atomic_percent": {"Ge": 30, "S": 58.8, "Te": 11.2}, "method": "One small cell of this glass, which a learned potential quenched from the melt. r²SCAN-D3 in the DFT code relaxed the atoms without spin, in a cell whose volume the potential had set, and HSE06 was run on the result. A gap lies between a cell's highest filled and lowest empty levels at Γ. The gap without tail states leaves about four orbitals per hundred atoms out of each band. The formation energy is from the elements' crystals, with no correction. The quench is many orders of magnitude faster than any real melt's, and the glass has no hydrogen or pores, so a deposited film may be denser or lighter. This composition may crystallise or unmix when it is really melted. In tests r²SCAN-D3 lowered the potential's resting cells by 20 to 75 meV/atom, so the potential's structures are approximate.", "check_against_measurements": "None of these values has been checked against measurements.", "atoms_in_the_cell": {"Ge": 24, "S": 47, "Te": 9}, "shows_crystalline_order": false, "formation_energy_ev_per_atom": -0.227, "r2scan_gap_ev": 1.548, "r2scan_gap_without_tail_states_ev": 2.114, "hse06_gap_ev": 2.146, "hse06_gap_without_tail_states_ev": 2.751, "relaxation": {"converged": true, "steps": 10, "energy_change_ev": -0.829, "largest_force_left_ev_per_angstrom": 0.041}, "structure_from_the_learned_potential": {"cubic_cell_side_angstrom": 13.555, "positions_angstrom": {"Ge": [[7.818, 9.778, 0.816], [0.306, 7.965, 3.276], [11.865, 2.036, 3.73], [13.518, 0.572, 10.193], [9.812, 8.492, 8.333], [9.017, 11.179, 5.957], [4.26, 4.425, 9.697], [3.138, 1.386, 10.817], [10.117, 3.49, 1.969], [4.86, 5.847, 6.793], [7.175, 6.52, 9.14], [6.113, 11.795, 2.189], [3.017, 7.75, 5.548], [5.373, 9.743, 6.97], [1.67, 2.792, 8.136], [13.296, 5.268, 0.93], [1.76, 8.294, 13.552], [1.666, 11.646, 11.763], [11.778, 11.989, 12.167], [5.703, 12.92, 7.135], [13.309, 12.908, 4.996], [1.885, 1.932, 4.5], [4.91, 0.509, 3.737], [11.743, 10.752, 3.924]], "S": [[0.913, 12.157, 9.707], [1.825, 13.487, 5.538], [11.837, 0.906, 5.619], [6.494, 11.403, 0.015], [11.429, 0.176, 10.842], [6.981, 9.843, 2.887], [1.108, 1.744, 11.705], [0.15, 5.728, 3.071], [12.673, 10.983, 5.957], [6.781, 0.316, 8.832], [4.657, 2.95, 11.323], [2.241, 9.504, 11.717], [1.504, 4.098, 0.177], [6.955, 0.205, 2.864], [3.113, 1.143, 8.59], [9.75, 12.593, 7.509], [4.022, 12.188, 2.89], [1.684, 3.575, 6.021], [11.499, 9.923, 11.342], [3.416, 7.287, 7.718], [0.356, 2.136, 2.866], [13.052, 12.234, 2.878], [5.342, 6.282, 10.406], [0.14, 12.054, 13.335], [3.522, 6.948, 13.269], [10.875, 4.027, 4.001], [7.986, 3.98, 1.579], [6.954, 6.612, 6.894], [4.076, 5.962, 4.692], [8.037, 8.54, 9.716], [9.725, 11.717, 3.924], [0.811, 7.991, 5.457], [6.762, 11.501, 5.698], [2.033, 4.595, 9.441], [5.067, 3.831, 7.697], [10.482, 1.289, 2.144], [4.066, 9.588, 4.996], [10.026, 10.27, 0.784], [13.185, 1.95, 8.476], [10.128, 12.205, 0.136], [3.672, 2.265, 3.137], [5.017, 1.06, 5.894], [9.285, 8.981, 6.201], [1.77, 9.185, 2.065], [11.74, 8.698, 3.07], [4.154, 11.551, 7.88], [11.364, 4.293, 0.289]], "Te": [[8.964, 4.75, 9.766], [13.007, 7.326, 12.991], [3.303, 5.21, 1.326], [7.657, 7.438, 13.282], [8.234, 12.01, 9.297], [7.963, 6.293, 2.22], [3.944, 12.849, 12.06], [10.857, 6.096, 8.326], [11.839, 10.031, 8.972]]}}, "structure_relaxed_by_dft": {"cubic_cell_side_angstrom": 13.555, "positions_angstrom": {"Ge": [[7.893, 9.748, 0.687], [0.417, 7.987, 3.239], [11.863, 2.124, 3.746], [13.415, 0.633, 10.214], [9.806, 8.434, 8.524], [9.05, 11.198, 6.104], [4.139, 4.43, 9.671], [3.029, 1.478, 10.923], [10.192, 3.711, 2.023], [4.951, 5.721, 6.756], [7.184, 6.327, 9.088], [6.079, 11.74, 1.999], [3.243, 7.681, 5.408], [5.548, 9.508, 6.941], [1.592, 2.771, 8.147], [13.369, 5.41, 0.877], [1.8, 8.377, 13.454], [1.616, 11.738, 11.761], [11.68, 12.056, 12.255], [5.572, 12.727, 7.166], [13.301, 12.95, 5.033], [1.866, 1.928, 4.549], [4.854, 0.354, 3.663], [11.818, 10.698, 4.078]], "S": [[0.749, 12.179, 9.731], [1.83, 13.482, 5.539], [11.762, 0.928, 5.573], [6.626, 11.393, 13.391], [11.341, 0.262, 10.932], [6.955, 9.801, 2.716], [0.965, 1.814, 11.722], [0.195, 5.799, 3.028], [12.775, 11.053, 6.083], [6.63, 0.308, 8.775], [4.496, 3.085, 11.402], [2.407, 9.67, 11.71], [1.544, 4.118, 0.207], [6.862, 0.178, 2.701], [3.013, 1.156, 8.702], [9.735, 12.736, 7.535], [3.993, 12.066, 2.733], [1.623, 3.568, 6.057], [11.305, 9.962, 11.531], [3.592, 7.304, 7.605], [0.374, 2.131, 2.906], [13.047, 12.19, 2.961], [5.265, 6.286, 10.282], [0.095, 12.124, 13.33], [3.576, 7.066, 13.07], [10.899, 4.109, 4.107], [8.007, 3.989, 1.634], [7.065, 6.379, 6.835], [4.168, 5.731, 4.685], [7.932, 8.37, 9.75], [9.767, 11.566, 4.042], [1.053, 8.009, 5.366], [6.827, 11.461, 5.734], [1.912, 4.625, 9.393], [5.0, 3.725, 7.756], [10.639, 1.523, 1.985], [4.432, 9.381, 4.835], [10.083, 10.313, 0.838], [13.089, 1.94, 8.451], [10.2, 12.304, 0.362], [3.647, 2.19, 3.178], [4.923, 0.856, 5.834], [9.428, 9.016, 6.37], [1.891, 9.156, 2.02], [11.82, 8.626, 3.331], [4.159, 11.269, 7.888], [11.285, 4.715, 0.356]], "Te": [[9.014, 4.699, 9.867], [13.027, 7.464, 12.959], [3.364, 5.341, 1.147], [7.94, 7.383, 13.234], [8.235, 12.183, 9.327], [7.452, 6.252, 2.196], [3.893, 12.921, 12.029], [10.65, 5.981, 8.107], [11.706, 10.083, 9.169]]}}, "run_times": ["a learned potential's quench at 0.5 K/ps in LAMMPS, 4 melts to a run, 4 runs (400 to 401 atoms): 5,592 to 7,645 s each on 4 vCPUs (AMD EPYC).", "a learned potential's quench of 6 small cells in LAMMPS (80 atoms): 206 s on 4 vCPUs (AMD EPYC).", "r²SCAN-D3 relaxation, 6 runs (80 atoms): 102 to 468 s each on 16 vCPUs (AMD EPYC, Intel Xeon).", "r²SCAN-D3 single point, 6 runs (80 atoms): 7 to 22 s each on 16 vCPUs (AMD EPYC, Intel Xeon).", "HSE06 single point, 6 runs (80 atoms): 17 to 56 s each on 16 vCPUs (AMD EPYC, Intel Xeon)."]}